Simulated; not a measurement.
{"formula": "Ca3Ge5", "space_group": "P-62m", "property": "Bader charges", "method": {"name": "r²SCAN, with Bader's analysis of the density", "program": "our DFT code", "known_error": "In our tests on over 100 crystals, our DFT code's and VASP's mean charges of an element differed by 0.01 e in the median, and by about 0.3 e at most, in perchlorates, where our DFT code's match a calculation with all the electrons."}, "notes": ["Sites are numbered by element in the order of the structure's list, and are given only where an element's atoms differ by 0.05 e or more.", "A Bader charge is not an oxidation state: in a salt it's usually smaller, and in an alloy it also counts how the atoms share the space.", "Our own script averages the atoms' charges, and gives any maximum of the density on a bond between two like atoms of a non-metal or metalloid to those atoms.", "Electrons between the atoms, as in an electride, count as an atom's unless the density has a maximum there."], "caution": "The crystal's structure or ground state is in some doubt; see the notes after the results.", "values": {"mean_charges_e": {"Ca": 1.39, "Ge": -0.83}, "charges_of_unlike_sites_e": {"Ge1": -0.89, "Ge2": -0.79}, "mean_basin_volumes_Å3": {"Ca": 14.7, "Ge": 28.8}}, "structure": {"cell": {"a": 7.065, "c": 4.347}, "sites": [["Ca", "3f", 0.344, 0, 0], ["Ge", "2d", "1/3", "2/3", 0.5], ["Ge", "3g", 0.7043, 0, 0.5]], "relaxed_in": "r²SCAN", "starting_structure": "a guess, made by putting other elements into another crystal's structure, and relaxing or resizing it with learned potentials"}, "ground_state": {"method": "r²SCAN", "program": "our DFT code", "energy_above_hull_meV_per_atom": 55, "magnetic_order": "none"}, "notes_on_the_results": {"notes": ["The remaining notes are on the crystal's structure and ground state.", "Learned potentials relaxed some other structures of this formula and put them higher, and DFT didn't calculate them, so one may still be lower."]}, "run_times": {"this_property": ["Our DFT code, r²SCAN single point with Bader charges (8 atoms, 588 k-points): 22 s on 4 vCPUs (AMD EPYC)."]}}